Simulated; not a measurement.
{"material": "P2₁/c BaO₂H₂(001) on Pnma YF₃(101)", "family": "junctions of semiconductors and insulators", "design": {"substrate": "YF3", "film": "BaO2H2", "fit": 1}, "method": "One abrupt interface between two stoichiometric slabs in vacuum, at 0 K, with the film strained to the substrate. Indices are on the axes of each space group's standard setting. Each crystal was relaxed beforehand in r²SCAN+rVV10 in VASP. The learned potential PET-MAD ranked its faces and endings, and with D3 chose the arrangement, and but for magnetic metals and some other magnets set the film's thinning and inner displacements and each slab's far face, which DFT holds as they are. r²SCAN+rVV10 in our DFT code (PAW, 480 eV, dipole correction) relaxed up to 6 Å on each side of the interface, and the same atoms of each slab alone, for up to three pairs of endings. The values are those of the pair with the highest work of separation less the cost of its two cuts, which is the potential's less what the bare slabs gain in DFT. Band edges are those of the unstrained bulk crystals in HSE06, plus any spin–orbit shift from r²SCAN in VASP, lined up by the atoms' potentials in each slab's middle, and followed to the interface along any field there.", "check_against_measurements": {"summary": "The valence offsets were compared with published measurements on 103 pairs, whatever face was measured, and the conduction offsets on 40, many of them derived from measured gaps. They were 0.91 and 0.93 eV off (root mean square). Half of the valence offsets were within 0.38 eV, but 19 missed by over 1 eV, and the worst by 3.9 eV. Sorted afterwards, those with a face that is said to be made neutral by a partly filled plane, or with a warning of a field, did no better than predicting no change, and those with a gap of over 6 eV were about 1.2 eV off. The work and the dipole are unchecked. About a fifth of the library was added after this comparison: most of its magnets, ordered alloys and semimetals, every crystal of over 24 atoms, and those with Pr, Nd or a noble gas.", "properties": {"valence offset": {"bar": "missed, with a mean error in a change of 0.92 eV, against a bar of 0.35 and 1.76 for predicting no change", "least_change_taken_as_resolved": "0.95 eV"}, "conduction offset": {"bar": "missed, with a mean error in a change of 0.70 eV, against a bar of 0.35 and 1.42 for predicting no change", "least_change_taken_as_resolved": "0.95 eV"}}}, "warnings": ["Only those faces of BaO₂H₂ that have small cells were tried, so it may have one of lower energy.", "Nothing tests how far the two crystals would react in time, or whether this interface could be grown. Other faces, endings or oxygen contents can give very different values."], "caution": "Some of these results are doubtful; see the notes after them.", "substrate": {"formula": "YF3", "space_group": "Pnma", "lattice_lengths_A": [6.37, 6.835, 4.34], "face": "(101)", "cells_in_the_ending": 1, "outer_planes_before_relaxing": "F, F at 0.6 Å, F₂ at 1.0 Å, Y at 1.3 Å (the cut goes through a plane of F₂, and leaves it partly filled, with F)", "on_the_relaxed_bare_face": "each element's outermost atom lies at a depth of 0.0 Å for F and 1.3 Å for Y", "hse06_gap_eV": 10.31, "r2scan_rvv10_gap_without_spin_orbit_coupling_eV": 8.72, "spin_orbit_coupling_included": true, "bare_ionisation_energy_eV": 10.91, "bare_electron_affinity_eV": 0.59}, "film": {"formula": "BaO2H2", "space_group": "P2_1/c", "lattice_lengths_A": [6.698, 7.79, 10.963], "face": "(001)", "cells_in_the_ending": 1, "outer_planes_before_relaxing": "BaO, BaO₂H₃ at 0.7 Å, O at 0.9 Å, H at 1.5 Å", "on_the_relaxed_bare_face": "each element's outermost atom lies at a depth of 0.0 Å for Ba, 0.2 Å for H and 0.2 Å for O", "note": "The lattice lengths are the unstrained crystal's, and the bare levels the strained film's.", "hse06_gap_eV": 6.48, "r2scan_rvv10_gap_without_spin_orbit_coupling_eV": 5.38, "spin_orbit_coupling_included": true, "bare_ionisation_energy_eV": 5.64, "bare_electron_affinity_eV": -0.84}, "fit": "1 cell of BaO₂H₂(001) on 1 of YF₃(101), with [100] along [010], in 52.7 Å² and 176 atoms; the film is strained by +2.0% and −1.1% in the plane and −0.4% along its normal", "values": {"valence_offset_eV": 4.64, "conduction_offset_eV": 0.81, "work_of_separation_J_per_m2": 0.81, "shortest_distance_across_A": 1.91, "interface_dipole_eV": -0.63, "alignment": "staggered (type II), with the lower conduction edge in YF₃ and the higher valence edge in BaO₂H₂"}, "standard_errors": {}, "definitions": {"valence_offset_eV": "The film's valence edge less the substrate's.", "conduction_offset_eV": "The film's conduction edge less the substrate's.", "work_of_separation_J_per_m2": "The energy to part the interface into two relaxed slabs, with the film still strained.", "shortest_distance_across_A": "The shortest distance between an atom of the substrate and one of the film.", "interface_dipole_eV": "How far joining raises the film's levels against the substrate's, from where a common vacuum level puts them."}, "search": ["the learned potential PET-MAD, with D3's dispersion, relaxed 32 placings, and has a work of separation of 0.96 J/m² for this one", "YF₃ ends, before relaxing and in one cell of its face, in F, F at 0.6 Å, F₂ at 1.0 Å, Y at 1.3 Å (the cut goes through a plane of F₂, and leaves it partly filled, with F)", "BaO₂H₂ ends, before relaxing and in one cell of its face, in BaO, BaO₂H₃ at 0.7 Å, O at 0.9 Å, H at 1.5 Å"], "other_endings": [], "bonding": "shortest distance across 1.91 Å (H–F, the film's atom first); contacts within 1.17 times their covalent radii and 0.7 Å of both atoms' shortest: O–Y 1.9 per nm² at 2.10 Å, Ba–F 5.7 per nm² at 2.88–2.95 Å", "structure": {"cell_A": [[6.835, 0.0, 0.0], [0.0, 7.708, 0.0], [0.0, 0.0, 53.76]], "symbols": "F F F F Y Y F F F F Y Y F F F F F F F F Y Y F F F F Y Y F F F F F F F F Y Y F F F F Y Y F F F F F F F F Y Y F F F F Y Y F F F F F F F F Y Y F F F F Y Y F F F F F F F F Y Y F F F F Y Y F F F F Ba O H O H O Ba H O H H O H Ba O H O H O Ba Ba O H O H O Ba H O H H O H Ba O H O H O Ba Ba O H O H O Ba H O H H O H Ba O H O H O Ba Ba O H O H O Ba H O H H O H Ba O H O H O Ba", "substrate_atoms": 96, "positions_from_the_learned_potential_A": [[1.71, 5.77, 6.8], [1.71, 2.04, 7.35], [3.79, 0.32, 7.57], [6.47, 0.32, 7.57], [1.71, 4.05, 8.14], [1.71, 7.63, 8.24], [3.89, 3.42, 8.36], [6.36, 3.42, 8.36], [3.09, 5.75, 8.92], [0.33, 5.75, 8.92], [5.13, 1.41, 8.91], [5.13, 4.99, 9.54], [2.98, 1.25, 9.76], [0.44, 1.25, 9.76], [5.13, 7.21, 10.15], [1.71, 3.67, 10.33], [5.13, 2.98, 10.7], [1.71, 7.03, 11.03], [3.86, 5.31, 11.37], [6.39, 5.31, 11.37], [1.71, 1.48, 11.63], [1.71, 5.08, 12.14], [3.86, 0.91, 12.18], [6.39, 0.91, 12.18], [2.99, 3.23, 12.54], [0.43, 3.23, 12.54], [5.13, 6.76, 12.62], [5.13, 2.6, 13.06], [2.99, 6.51, 13.39], [0.43, 6.51, 13.39], [5.13, 4.8, 13.78], [1.71, 1.16, 13.93], [5.13, 0.53, 14.39], [1.71, 4.6, 14.54], [3.85, 2.89, 14.94], [6.4, 2.89, 14.94], [1.71, 6.79, 15.26], [1.71, 2.63, 15.71], [3.85, 6.17, 15.78], [6.4, 6.17, 15.78], [2.99, 0.78, 16.13], [0.43, 0.78, 16.13], [5.13, 4.32, 16.2], [5.13, 0.16, 16.65], [2.99, 4.06, 16.97], [0.43, 4.06, 16.97], [5.13, 2.35, 17.37], [1.71, 6.43, 17.52], [5.13, 5.79, 17.98], [1.71, 2.16, 18.13], [3.85, 0.45, 18.52], [6.4, 0.45, 18.52], [1.71, 4.35, 18.85], [1.71, 0.19, 19.3], [3.85, 3.72, 19.37], [6.4, 3.72, 19.37], [2.99, 6.05, 19.72], [0.43, 6.05, 19.72], [5.13, 1.88, 19.79], [5.13, 5.42, 20.24], [2.99, 1.62, 20.56], [0.43, 1.62, 20.56], [5.13, 7.62, 20.96], [1.71, 3.98, 21.11], [5.13, 3.35, 21.57], [1.71, 7.42, 21.72], [3.85, 5.71, 22.11], [6.4, 5.71, 22.11], [1.71, 1.91, 22.43], [1.71, 5.46, 22.84], [3.84, 1.29, 22.99], [6.41, 1.29, 22.99], [2.97, 3.62, 23.32], [0.45, 3.62, 23.31], [5.12, 7.15, 23.36], [5.13, 3.01, 23.8], [3.0, 6.86, 24.19], [0.42, 6.86, 24.17], [5.13, 5.2, 24.6], [1.7, 1.48, 24.77], [5.13, 0.77, 25.19], [1.7, 5.03, 25.41], [3.86, 3.18, 25.66], [6.44, 3.19, 25.66], [1.68, 7.24, 25.98], [1.73, 3.05, 26.5], [3.72, 6.53, 26.88], [6.49, 6.52, 26.8], [2.93, 1.16, 27.1], [0.48, 1.14, 27.14], [5.16, 4.58, 26.99], [5.11, 0.6, 27.5], [3.03, 4.21, 27.8], [0.45, 4.13, 27.88], [5.19, 2.66, 28.09], [5.19, 5.35, 28.94], [4.76, 2.43, 46.96], [2.84, 3.83, 46.49], [0.01, 4.22, 46.65], [0.47, 2.08, 46.71], [1.3, 2.6, 46.81], [6.3, 4.88, 46.2], [1.11, 7.31, 46.33], [2.23, 4.37, 45.96], [3.69, 0.03, 46.39], [4.56, 7.53, 46.02], [0.7, 5.16, 45.07], [1.54, 5.33, 44.56], [2.96, 0.63, 44.64], [4.29, 5.33, 44.48], [5.97, 7.51, 44.52], [3.83, 2.33, 44.34], [4.78, 2.55, 44.29], [5.53, 0.66, 44.4], [2.3, 0.87, 43.97], [0.57, 2.86, 43.8], [0.92, 6.72, 42.44], [5.95, 4.81, 42.26], [2.8, 4.54, 41.95], [3.53, 6.38, 41.93], [4.48, 6.15, 41.89], [2.32, 3.71, 41.79], [4.02, 1.36, 41.79], [5.32, 4.39, 41.65], [6.73, 1.4, 41.57], [0.73, 1.35, 41.05], [3.69, 3.62, 40.59], [4.53, 3.57, 40.07], [5.93, 0.58, 39.99], [0.4, 3.61, 39.85], [2.09, 1.26, 39.85], [6.78, 6.53, 39.74], [0.89, 6.3, 39.7], [1.63, 0.43, 39.68], [5.29, 0.21, 39.36], [3.51, 5.96, 39.14], [3.91, 2.11, 37.89], [2.13, 4.06, 37.67], [5.8, 4.28, 37.34], [6.54, 2.44, 37.32], [0.65, 2.68, 37.29], [5.33, 5.11, 37.18], [0.19, 7.47, 37.18], [1.49, 4.43, 37.04], [2.89, 7.43, 36.96], [3.73, 7.48, 36.44], [6.7, 5.2, 35.98], [0.7, 5.25, 35.46], [2.1, 0.54, 35.39], [3.4, 5.21, 35.24], [5.1, 7.56, 35.24], [2.95, 2.29, 35.13], [3.89, 2.53, 35.1], [4.62, 0.69, 35.08], [1.45, 0.98, 34.82], [6.48, 2.85, 34.5], [0.08, 6.74, 33.22], [5.14, 4.83, 33.18], [1.84, 4.59, 32.72], [2.78, 6.45, 32.68], [3.69, 6.09, 32.76], [1.45, 3.71, 32.62], [3.12, 1.47, 32.53], [4.58, 4.41, 32.49], [5.73, 1.34, 32.29], [6.59, 1.25, 31.78], [2.9, 3.73, 31.48], [3.79, 3.75, 31.07], [5.13, 0.58, 30.4], [6.38, 3.49, 30.57], [1.11, 1.2, 30.82], [6.47, 6.29, 30.02], [0.39, 6.08, 30.59], [0.84, 0.34, 30.48], [4.74, 0.25, 29.57], [2.9, 5.95, 30.01]], "relaxed_positions_A": [[1.71, 5.77, 6.8], [1.71, 2.04, 7.35], [3.79, 0.32, 7.57], [6.47, 0.32, 7.57], [1.71, 4.05, 8.14], [1.71, 7.63, 8.24], [3.89, 3.42, 8.36], [6.36, 3.42, 8.36], [3.09, 5.75, 8.92], [0.33, 5.75, 8.92], [5.13, 1.41, 8.91], [5.13, 4.99, 9.54], [2.98, 1.25, 9.76], [0.44, 1.25, 9.76], [5.13, 7.21, 10.15], [1.71, 3.67, 10.33], [5.13, 2.98, 10.7], [1.71, 7.03, 11.03], [3.86, 5.31, 11.37], [6.39, 5.31, 11.37], [1.71, 1.48, 11.63], [1.71, 5.08, 12.14], [3.86, 0.91, 12.18], [6.39, 0.91, 12.18], [2.99, 3.23, 12.54], [0.43, 3.23, 12.54], [5.13, 6.76, 12.62], [5.13, 2.6, 13.06], [2.99, 6.51, 13.39], [0.43, 6.51, 13.39], [5.13, 4.8, 13.78], [1.71, 1.16, 13.93], [5.13, 0.53, 14.39], [1.71, 4.6, 14.54], [3.85, 2.89, 14.94], [6.4, 2.89, 14.94], [1.71, 6.79, 15.26], [1.71, 2.63, 15.71], [3.85, 6.17, 15.78], [6.4, 6.17, 15.78], [2.99, 0.78, 16.13], [0.43, 0.78, 16.13], [5.13, 4.32, 16.2], [5.13, 0.16, 16.65], [2.99, 4.06, 16.97], [0.43, 4.06, 16.97], [5.13, 2.35, 17.37], [1.71, 6.43, 17.52], [5.13, 5.79, 17.98], [1.71, 2.16, 18.13], [3.85, 0.45, 18.52], [6.4, 0.45, 18.52], [1.71, 4.35, 18.85], [1.71, 0.19, 19.3], [3.85, 3.72, 19.37], [6.4, 3.72, 19.37], [2.99, 6.05, 19.72], [0.43, 6.05, 19.72], [5.13, 1.88, 19.79], [5.13, 5.42, 20.24], [2.99, 1.62, 20.56], [0.43, 1.62, 20.56], [5.13, 7.62, 20.96], [1.71, 3.98, 21.11], [5.13, 3.35, 21.57], [1.71, 7.42, 21.72], [3.85, 5.71, 22.11], [6.4, 5.71, 22.11], [1.71, 1.91, 22.43], [1.71, 5.45, 22.88], [3.84, 1.27, 22.97], [6.41, 1.27, 22.96], [2.98, 3.6, 23.29], [0.44, 3.6, 23.28], [5.13, 7.14, 23.38], [5.13, 2.97, 23.82], [2.99, 6.87, 24.18], [0.43, 6.87, 24.16], [5.12, 5.18, 24.56], [1.7, 1.49, 24.74], [5.13, 0.8, 25.17], [1.71, 5.02, 25.34], [3.84, 3.18, 25.63], [6.44, 3.2, 25.63], [1.69, 7.24, 25.97], [1.72, 3.05, 26.51], [3.72, 6.54, 26.8], [6.5, 6.51, 26.73], [2.94, 1.15, 27.08], [0.48, 1.13, 27.11], [5.15, 4.58, 26.96], [5.12, 0.56, 27.55], [3.03, 4.25, 27.76], [0.42, 4.15, 27.84], [5.18, 2.65, 28.01], [5.16, 5.47, 28.85], [4.74, 2.45, 46.9], [2.82, 3.85, 46.44], [-0.0, 4.24, 46.6], [0.46, 2.1, 46.66], [1.28, 2.61, 46.76], [6.29, 4.9, 46.15], [1.1, 7.33, 46.28], [2.22, 4.39, 45.91], [3.67, 0.05, 46.34], [4.54, 7.55, 45.96], [0.69, 5.18, 45.02], [1.52, 5.35, 44.51], [2.95, 0.64, 44.59], [4.27, 5.35, 44.43], [5.96, 7.53, 44.47], [3.82, 2.35, 44.29], [4.76, 2.56, 44.24], [5.52, 0.68, 44.35], [2.29, 0.89, 43.92], [0.56, 2.87, 43.75], [0.9, 6.74, 42.39], [5.94, 4.83, 42.21], [2.79, 4.56, 41.9], [3.52, 6.4, 41.88], [4.47, 6.17, 41.84], [2.31, 3.73, 41.74], [4.01, 1.38, 41.74], [5.31, 4.41, 41.59], [6.71, 1.41, 41.52], [0.71, 1.36, 41.0], [3.68, 3.64, 40.54], [4.51, 3.59, 40.02], [5.92, 0.6, 39.94], [0.38, 3.63, 39.8], [2.08, 1.28, 39.8], [6.76, 6.55, 39.69], [0.87, 6.31, 39.65], [1.62, 0.45, 39.63], [5.27, 0.23, 39.31], [3.5, 5.98, 39.09], [3.9, 2.13, 37.84], [2.12, 4.08, 37.62], [5.78, 4.3, 37.29], [6.52, 2.46, 37.27], [0.63, 2.7, 37.24], [5.31, 5.13, 37.13], [0.17, 7.48, 37.13], [1.48, 4.45, 36.99], [2.88, 7.45, 36.91], [3.72, 7.5, 36.39], [6.68, 5.22, 35.93], [0.68, 5.27, 35.41], [2.09, 0.56, 35.34], [3.39, 5.23, 35.19], [5.08, 7.58, 35.19], [2.93, 2.31, 35.08], [3.88, 2.55, 35.05], [4.61, 0.71, 35.03], [1.45, 0.98, 34.72], [6.47, 2.86, 34.48], [0.06, 6.74, 33.2], [5.13, 4.81, 33.07], [1.83, 4.59, 32.66], [2.79, 6.46, 32.61], [3.68, 6.09, 32.7], [1.42, 3.72, 32.54], [3.1, 1.5, 32.5], [4.54, 4.4, 32.4], [5.72, 1.35, 32.2], [6.59, 1.25, 31.73], [2.86, 3.73, 31.35], [3.74, 3.77, 30.93], [5.1, 0.66, 30.46], [6.36, 3.51, 30.57], [1.12, 1.18, 30.74], [6.43, 6.32, 29.99], [0.37, 6.09, 30.53], [0.8, 0.32, 30.45], [4.76, 0.33, 29.61], [2.87, 6.02, 30.02]], "largest_force_eV_per_A": 0.076}, "notes_on_the_results": {"warnings": ["YF₃'s bare levels, and so the dipole, are those of its partly filled plane, and may be far from a real surface's. So may the line-up, where the crystals hardly bond.", "The crystals have begun to react or mix, and the values include that. These atoms have lost at least half of their shortest bonds to their own crystal, and are bonded to the other: 1 F of YF₃ (from Y to Ba)."]}, "run_times": ["structure search with the learned potential PET-MAD and D3 (176 atoms): 661 s on 16 vCPUs (AMD EPYC).", "r²SCAN+rVV10 potentials and edges of a bulk crystal in our DFT code, 2 runs (16 to 40 atoms): 5 to 20 s each on 16 vCPUs (AMD EPYC).", "HSE06 band edges of a bulk crystal in our DFT code (16 atoms): 9 s on 16 vCPUs (Intel Xeon).", "HSE06 band edges of a bulk crystal in our DFT code (40 atoms): 34 s on 60 vCPUs (Intel Xeon).", "r²SCAN+rVV10 relaxation of a slab in our DFT code, 3 runs (80 to 176 atoms): 128 to 285 s each on 16 vCPUs (AMD EPYC).", "r²SCAN+rVV10 single point of a slab in our DFT code, 3 runs (80 to 176 atoms): 47 to 245 s each on 16 vCPUs (AMD EPYC, Intel Xeon)."]}